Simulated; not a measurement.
{"formula": "YMgSi3", "space_group": "Cmcm", "property": "Bader charges", "method": {"name": "r²SCAN, with Bader's analysis of the density", "program": "our DFT code", "known_error": "In our tests on over 100 crystals, our DFT code's and VASP's mean charges of an element differed by 0.01 e in the median, and by about 0.3 e at most, in perchlorates, where our DFT code's match a calculation with all the electrons."}, "notes": ["Sites are numbered by element in the order of the structure's list, and are given only where an element's atoms differ by 0.05 e or more.", "A Bader charge is not an oxidation state: in a salt it's usually smaller, and in an alloy it also counts how the atoms share the space.", "Our own script averages the atoms' charges, and gives any maximum of the density on a bond between two like atoms of a non-metal or metalloid to those atoms.", "Electrons between the atoms, as in an electride, count as an atom's unless the density has a maximum there."], "values": {"mean_charges_e": {"Y": 1.61, "Mg": 1.6, "Si": -1.07}, "charges_of_unlike_sites_e": {"Si1": -1.39, "Si2": -0.84, "Si3": -0.97}, "mean_basin_volumes_Å3": {"Mg": 6.5, "Y": 15.8, "Si": 24.3}}, "structure": {"cell": {"a": 4.089, "b": 24.64, "c": 3.782}, "sites": [["Mg", "4c", 0, 0.2059, 0.25], ["Y", "4c", 0, 0.9267, 0.25], ["Si", "4c", 0, 0.3165, 0.25], ["Si", "4c", 0, 0.5275, 0.25], ["Si", "4c", 0, 0.6246, 0.25]], "relaxed_in": "r²SCAN", "starting_structure": "a guess, made by putting other elements into a known structure and scaling its cell"}, "ground_state": {"method": "r²SCAN", "program": "our DFT code", "energy_above_hull_meV_per_atom": 122, "magnetic_order": "none"}, "run_times": {"this_property": ["Our DFT code, r²SCAN single point with Bader charges (10 atoms, 528 k-points): 22 s on 4 vCPUs (AMD EPYC)."]}}